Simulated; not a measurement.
{"property": "local vibrational modes of a defect", "host": "bixbyite Sc₂O₃", "formula": "Sc2O3", "defect": "Al on a site of Sc paired with N on a site of O", "symbol": "Al_Sc–N_O", "charge": "0", "space_group_of_the_host": "Ia-3", "series": ["Local modes of N on a site of O paired with another defect, in bixbyite Sc₂O₃", "Local modes of Al_Sc–N_O in bixbyite Sc₂O₃, by charge", "Local modes of Al_Sc–N_O(0) across hosts"], "method": "Every value is calculated by DFT, and not measured, in the plane-wave PAW program VASP 6.6.1, and is in the meta-GGA r²SCAN unless it's under another method's name. The cell has 80 sites, on the lattice of r²SCAN in our DFT code, with one mean-value k-point, a cutoff of 500 eV and the PAW files Al, N_GW_new, O_GW_new and Sc_sv_GW. Each run began with a rough one in PBEsol. The form and spin that it starts from were the lowest at this charge in HSE06, in a search of many sites, shapes and spins in our DFT code, on an earlier build, in which this charge is stable for some Fermi levels. That leaves out states whose carrier spreads into the host's bands. Such a search misses a lower form in about 4% of cases. r²SCAN relaxed that start, and moved each light atom (N#2 and Al#1) by ±0.02 Å along three axes. The other force constants began as the perfect supercell's in r²SCAN, with guessed springs for new bonds. Those that a local mode needs were then calculated, by further moves along it, until at least 95% of it lay along calculated moves. That analysis is by our own code. To compare methods, the screened hybrid HSE06 and the GGAs PBEsol and RPBE were each set to relax the defect in that cell, and to move one light atom there along its stiffest axis. All keep that one lattice. Each method's own would change its values. There is no dispersion term, spin–orbit coupling, temperature or zero-point expansion of the lattice.", "lab_check": "For modes of heavier atoms, r²SCAN passed a check against 45 measured lines in semiconductors, with none in an oxide. It found no mode for one. Its harmonic values of the rest were 2.0% off on average and 9% at worst, and its changes between defects in one host were 8% off, with the right sign in 269 of the 270 that were over 3%. HSE06 was about 2% off, and PBEsol and RPBE 3 to 4% too low. Over both H and heavier atoms, 45 isotope shifts were 4.6% off. Most of the measured lines were read in abstracts, reviews and tables, and no mode in a gap of the host's bands was among them.", "known_error": "In 95 defects in oxides, nitrides and other crystals with wide gaps, a cell of about twice this size changed local modes by 0.5% on average and 2.6% at most, but for one that relaxed otherwise. A 2×2×2 k-mesh changed those of about 120 defects by 0.2% on average and 3% at most. Harder PAW files at 950 eV changed 115 defects' modes by 0.5% on average and 7% at most. Moving every atom changed three defects' by at most 0.2%. A mode near a band's edge can count as local in one cell and not in another, and one can be missed if it's weakly localised, above all in a gap, or if it lies mostly on a displaced neighbour. Under 1,000 cm⁻¹ HSE06's values, which come from its forces, are now and then rough. ", "definitions": "A local mode here lies outside the perfect crystal's phonon bands (over 1% above their top, or in a gap and 2.5% clear of them), and has at least 30% of its kinetic energy on the light atoms and their neighbours. The defect's other atoms may have modes of their own, which are given apart, and only where they were calculated and lie over 2% above the bands. The point group is that of the atoms within about 3 Å of the defect, to 0.05 Å. Modes that it makes degenerate are given as one, at their mean, since the cell's shape and its k-points can split them, and can lower the point group too. Wavenumbers are harmonic unless they're called anharmonic, and are for each element's commonest isotope. Whether a mode shows in infrared absorption or Raman scattering isn't calculated. A light atom's force constants and own wavenumbers are with every other atom held, along its three principal axes, and aren't lines of a spectrum. Its quartiles are those of the wavenumbers among which its kinetic energy along that axis is shared once all atoms move. Inside the host's bands these are rough, since they rest mostly on the perfect crystal's force constants, and are no sharp lines. A small v is a vacancy.", "structure_in_r²SCAN": {"shape": "One Al lies on a 6-fold site of Sc, with 5 O at 1.94 to 2.03 Å and 1 N at 1.98 Å. One N lies on a 4-fold site of O, with 1 Al at 1.98 Å, 3 Sc at 2.14 to 2.30 Å and 3 O at 2.63 to 2.75 Å. Those two atoms are 1.98 Å apart.", "point_group": "C1", "atoms_Å": {"Al#1": "0.000 0.000 0.000", "N#2": "-1.351 -1.217 0.772", "O#3": "1.289 1.212 -0.797", "O#4": "-1.243 0.823 -1.288", "O#5": "1.202 -0.868 1.324", "O#6": "0.853 -1.325 -1.240", "O#7": "-0.844 1.339 1.272", "Sc#8": "-2.458 -2.883 0.006", "Sc#9": "-2.079 -0.014 2.472", "Sc#10": "0.009 -2.486 2.120"}, "largest_force_left_eV/Å": 0.006}, "electrons_in_r²SCAN": {"net_spin_μB": 1, "moments_in_the_atoms'_spheres_μB": {"N#2": 0.57}, "least_gap_within_one_spin_at_the_k_point_eV": 1.6, "energies_of_other_net_spins_above_it_unrelaxed_eV": {"3 μB": 4.24}}, "top_of_the_host's_phonon_bands_in_r²SCAN": "703 cm⁻¹, from the force constants of a perfect cell of 160 sites. Those lack the long-range field of the longest longitudinal optical waves, which may lie higher, or in a gap. Without that field a gap among the optical bands can also close, and a mode in it then isn't listed.", "local_modes": "In r²SCAN none was found about N#2 and Al#1, whose motion is shared among the host's own modes, or only weakly localised.", "light_atoms_in_r²SCAN": [{"atom": "N#2", "neighbours_Å": {"Al#1": 1.976, "Sc#8": 2.142, "Sc#9": 2.206, "Sc#10": 2.297, "O#5": 2.635, "O#7": 2.654}, "principal_axes": [{"axis": "-0.38 -0.92 -0.09", "force_constant_eV/Å²": 16.6, "own_wavenumber_cm⁻¹": 568, "quartiles_cm⁻¹": [510, 590, 660]}, {"axis": "0.06 -0.12 0.99", "force_constant_eV/Å²": 9.5, "own_wavenumber_cm⁻¹": 430, "quartiles_cm⁻¹": [330, 420, 490]}, {"axis": "-0.92 0.37 0.10", "force_constant_eV/Å²": 8.62, "own_wavenumber_cm⁻¹": 409, "quartiles_cm⁻¹": [320, 390, 470]}]}, {"atom": "Al#1", "neighbours_Å": {"O#3": 1.941, "O#4": 1.97, "N#2": 1.976, "O#5": 1.987, "O#6": 2.005, "O#7": 2.03}, "principal_axes": [{"axis": "-0.61 -0.61 0.51", "force_constant_eV/Å²": 18.4, "own_wavenumber_cm⁻¹": 431, "quartiles_cm⁻¹": [320, 430, 490]}, {"axis": "-0.79 0.51 -0.33", "force_constant_eV/Å²": 11.9, "own_wavenumber_cm⁻¹": 347, "quartiles_cm⁻¹": [250, 320, 390]}, {"axis": "0.06 0.61 0.79", "force_constant_eV/Å²": 9.49, "own_wavenumber_cm⁻¹": 309, "quartiles_cm⁻¹": [210, 240, 350]}]}], "own_wavenumber_of_N#2_along_its_stiffest_axis": {"by_method_cm⁻¹": {"r²SCAN": 568, "HSE06": 565, "PBEsol": 546, "RPBE": 564}, "methods'_range_as_%_of_their_mean": 3.8}, "bonds_by_method_Å": {"N#2–Al#1": {"r²SCAN": 1.976, "HSE06": 1.975, "PBEsol": 1.977, "RPBE": 1.974}, "mean from Al#1 to O#3, O#4, O#5 and O#6": {"r²SCAN": 1.976, "HSE06": 1.981, "PBEsol": 1.987, "RPBE": 1.982}}, "host_crystal": {"primitive_cell_Å": ["4.9169 4.9169 4.9169", "4.9169 -4.9169 -4.9169", "-4.9169 4.9169 -4.9169"], "supercell_matrices": {"80 sites": [[1, 0, 1], [0, 1, 1], [-1, -1, 0]]}}, "run_times": ["r²SCAN relaxation, force constants and local modes, in VASP, in the small cell (80 atoms): 3,423 s on 16 vCPUs (AMD EPYC).", "HSE06 relaxation and displacements, in VASP, in the small cell (80 atoms): 3,885 s on 32 vCPUs (AMD EPYC).", "PBEsol relaxation and displacements, in VASP, in the small cell (80 atoms): 903 s on 16 vCPUs (Intel Xeon).", "RPBE relaxation and displacements, in VASP, in the small cell (80 atoms): 831 s on 16 vCPUs (AMD EPYC).", "r²SCAN single point at another spin, in VASP, in the small cell (80 atoms): 278 s on 16 vCPUs (AMD EPYC)."]}